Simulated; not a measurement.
{"property": "how strain changes a point defect's energies", "host": "α-Al2O3", "formula": "Al2O3", "defect": "Hf on a site of Al paired with an interstitial H", "symbol": "Hf_Al–H_i", "method": "Plane-wave PAW DFT, in a supercell of 190 sites with one k-point away from Γ, Gaussian smearing of 0.01 eV and no symmetry, at 0 K and without vibrations, dispersion or spin–orbit coupling. Each charge starts from its own lowest site, structure and spin, which a search of many sites, rebonded shapes and random moves had found in r²SCAN and HSE06, without strain and with an older build. HSE06 relaxed the atoms to 0.005 eV/Å without strain, and to 0.01 at each strain of the series. DD-r²SCAN and r²SCAN each moved the atoms again, without strain. Each method has its own lattice and elastic constants, and its cutoff's middle is 510 eV in HSE06, 570 eV in DD-r²SCAN and 570 eV in r²SCAN. DD-r²SCAN is a dielectric-dependent global hybrid on r²SCAN, whose 32.2% of exact exchange is the inverse of r²SCAN's optical permittivity. G₀W₀ gives only the slope of the host's gap, on r²SCAN's orbitals and lattice and among 4×4×4 k-points. Each relaxed cell was searched for lower electronic states, with an open shell's net spin held. A strained one starts from the unstrained structure and magnetic order, so another form may come lower under strain. Dipoles come from the stress less the perfect supercell's, averaged over the defect's own symmetry. Charged formation energies have Kumagai and Oba's correction, with r²SCAN's static permittivity and its slope in the strain. Their dipoles take the band edge's own slope, in place of the program's estimated offset.", "known_error": "Against measurements, and as a share of their mean size, HSE06 missed the volumes of 12 dopants in Si, Ge, GaAs and diamond by 20% on average, the pressure shifts of 16 levels in Si, Ge, GaAs and InP by 19%, and the traceless dipoles of 6 defects in Si and diamond by 26%, with every clear sign right. Most of those levels' shifts are largely the band's own. No other host was checked, and so no oxide or nitride.", "definitions": "Strain and stress are positive in tension. The conventional cell's a lies along x and its b in the plane of x and y, and tensors are listed as xx, yy, zz, yz, xz and xy. The elastic dipole is minus the formation energy's slope in the strain, with the atoms' chemical potentials fixed. The relaxation volume is that energy's slope in the pressure, where 1 Å³ is 6.24 meV/GPa. It's the crystal's change of volume at a fixed number of sites. An atom's listed neighbours are only its nearest, and may leave out bonds that are over about a tenth longer. A charged defect's values depend on where its electrons go, and have the Fermi level tied to the valence band's top unless they name the conduction band. Where a strain splits either edge, dipoles and slopes take its mean, while the series takes the highest valence state and the lowest conduction one. Under biaxial strain the crystal is a film on the named plane with a free face, and under uniaxial stress a bar along the named direction with free sides, both by linear elasticity. Slopes are for the printed orientation under each equivalent plane or direction. The series takes at each sign the one that lowers the energy most, as if the defect could turn. Each charge is oriented and turned by itself, so the difference of two charges' printed slopes needn't be a level's. The values hold only for the printed form and its copies under the host's symmetry. Any form on an unlike site or along an unlike bond wasn't strained, though it can lie close in energy and have slopes of the other sign.", "notes": ["At the charge +2: In the search this pair lay above its separated parts at every Fermi level, so it isn't bound, and would last only while they can't move.", "By the search it can also take the charge -2, at which it wasn't strained.", "All the methods share a supercell and k-point that needn't have the host's symmetry. Where an unpaired electron has nearly equal orbitals to choose from, that can pick one or turn the dipole."], "host_crystal": {"space_group": "R-3c", "a_b_c_Å": {"HSE06": [4.753, 4.753, 12.98], "DD-r²SCAN": [4.719, 4.719, 12.89], "r²SCAN": [4.759, 4.759, 12.996]}, "volume_per_atom_Å3": {"HSE06": 8.46, "DD-r²SCAN": 8.29, "r²SCAN": 8.5}, "bulk_modulus_GPa": {"HSE06": 258, "DD-r²SCAN": 277, "r²SCAN": 255}, "elastic_constants_in_HSE06_GPa": {"C11": 500, "C12": 166, "C13": 121, "C14": 21, "C24": -21, "C33": 503, "C44": 150, "C56": 21, "C66": 167}, "band_gap_eV": {"HSE06": 8.17, "DD-r²SCAN": 10.51, "r²SCAN": 7.15}, "gap_under_pressure_meV_per_GPa": {"HSE06": 51.3, "DD-r²SCAN": 50.2, "r²SCAN": 49.6, "G₀W₀": 56.8}, "dipole_to_add_per_unit_charge_for_the_conduction_band_in_HSE06_eV": [17.6, 17.6, 5.3, 0.0, 0.0, 0.0]}, "states": [{"charge": 2, "net_spin_μB": 0, "structure_in_HSE06": {"point_group_within_0.1_Å": "1", "in_words": "One H lies between the sites, with 1 O at 0.98 Å. One Hf has 6 O at 1.90 to 2.23 Å, and lies 0.22 Å from a site of Al, which in the perfect crystal has 6 neighbours at a mean 1.91 Å. One Al lies between the sites, with 3 O at 1.79 to 1.80 Å, 3 O at 1.99 to 2.02 Å and 1 Al at 2.48 Å. A site of Al, which in the perfect crystal has 6 neighbours at a mean 1.91 Å, is empty, with 6 O at 1.85 to 2.07 Å from its middle.", "nearest_atoms_Å": ["Al -0.02 -0.34 1.49", "H 0.09 -1.58 -0.68", "Hf -0.03 2.24 -0.71", "O 0.69 -1.71 -1.44", "O -0.90 -1.72 0.74", "O -0.81 1.15 0.87", "O 1.64 -0.41 0.79", "O 0.85 0.80 -1.58", "O -1.84 2.53 -1.46", "O 0.66 -1.67 2.81", "O -1.55 -0.28 2.81", "O 0.78 0.96 2.82", "O 0.93 3.86 -1.45", "O -1.53 -0.29 -1.53", "O 1.45 2.44 0.80", "O -0.82 3.70 0.79", "Al -0.05 -0.32 3.97"]}, "Bader_charges_and_volumes_in_HSE06": "H +0.63 e and 1.2 Å³; Hf +2.75 e and 9.4 Å³; Al +2.58 e and 3.1 Å³; the perfect host's Al +2.59 e and 3.1 Å³; the perfect host's O -1.72 e and 12.0 Å³", "elastic_dipole_eV": {"HSE06": [19.7, 15.3, 43.0, 2.0, 0.4, -2.6], "DD-r²SCAN": [21.0, 16.2, 44.7, 2.0, 0.2, -2.8], "r²SCAN": [19.6, 15.1, 42.8, 1.9, 0.3, -2.7]}, "relaxation_volume_Å3": {"HSE06": 16.6, "DD-r²SCAN": 16.1, "r²SCAN": 16.6}, "relaxation_volume_with_the_Fermi_level_at_the_conduction_band_Å3": {"HSE06": 33.0, "DD-r²SCAN": 32.2, "r²SCAN": 32.5}, "slopes_of_the_formation_energy": {"meV_per_%_of_biaxial_strain": {"(0 0 1)": {"HSE06": -143, "DD-r²SCAN": -157, "r²SCAN": -145}}, "meV_per_%_of_strain_under_uniaxial_stress": {"[1 0 0]": {"HSE06": -75, "DD-r²SCAN": -83, "r²SCAN": -77}, "[0 1 0]": {"HSE06": -68, "DD-r²SCAN": -73, "r²SCAN": -70}, "[1 1 0]": {"HSE06": -7, "DD-r²SCAN": -9, "r²SCAN": -8}}}}, {"charge": 0, "net_spin_μB": 0, "structure_in_HSE06": {"point_group_within_0.1_Å": "3", "in_words": "One Hf has 1 H at 1.73 Å, 3 O at 2.01 Å, 3 O at 2.17 Å and 1 Al at 2.86 Å, and lies 0.20 Å from a site of Al, which in the perfect crystal has 6 neighbours at a mean 1.91 Å. One H lies between the sites, with 1 Hf at 1.73 Å and 1 Al at 1.77 Å.", "nearest_atoms_Å": ["Hf 0.00 0.00 0.86", "H 0.00 0.00 -0.86", "Al 0.00 0.00 -2.64", "O 1.04 1.60 0.23", "O -1.90 0.10 0.23", "O 0.86 -1.70 0.23", "O 1.51 0.04 2.42", "O -0.72 -1.33 2.42", "O -0.79 1.29 2.42", "Al 0.00 0.00 3.72"]}, "Bader_charges_and_volumes_in_HSE06": "Hf +2.58 e and 9.1 Å³; H -0.57 e and 4.6 Å³", "elastic_dipole_eV": {"HSE06": [24.6, 24.6, 12.7, 0.0, 0.0, 0.0], "DD-r²SCAN": [26.3, 26.3, 13.7, 0.0, 0.0, 0.0], "r²SCAN": [24.5, 24.5, 12.3, 0.0, 0.0, 0.0]}, "relaxation_volume_Å3": {"HSE06": 12.7, "DD-r²SCAN": 12.7, "r²SCAN": 12.7}, "slopes_of_the_formation_energy": {"meV_per_%_of_biaxial_strain": {"(0 0 1)": {"HSE06": -432, "DD-r²SCAN": -460, "r²SCAN": -432}}, "meV_per_%_of_strain_under_uniaxial_stress": {"[1 0 0], [0 1 0], [1 1 0]": {"HSE06": -151, "DD-r²SCAN": -162, "r²SCAN": -152}}}}, {"charge": -1, "net_spin_μB": 1, "structure_in_HSE06": {"point_group_within_0.04_Å": "1", "in_words": "One H lies between the sites, with 1 Al at 1.68 Å and 1 Hf at 1.75 Å. One Hf has 1 H at 1.75 Å, 6 O at 2.06 to 2.21 Å and 4 Al at 2.84 to 2.89 Å, and lies 0.20 Å from a site of Al, which in the perfect crystal has 6 neighbours at a mean 1.91 Å. The host's other largest moves are O by 0.33 Å and O by 0.33 Å. The largest moments, in μB, are 0.63 on Hf.", "nearest_atoms_Å": ["H 0.02 -0.01 0.88", "Hf -0.02 0.01 -0.88", "Al 0.00 0.02 2.56", "O -0.87 1.77 -0.19", "O -1.13 -1.60 -0.23", "O 1.97 -0.07 -0.24", "O 0.80 -1.27 -2.46", "O -1.54 -0.02 -2.48", "O 0.74 1.36 -2.46", "Al 0.00 0.03 -3.72", "Al -2.43 -1.39 -1.58", "Al 2.43 -1.36 -1.56", "Al -0.01 2.81 -1.57"]}, "Bader_charges_and_volumes_in_HSE06": "H -0.64 e and 4.8 Å³; Hf +2.09 e and 10.6 Å³", "elastic_dipole_eV": {"HSE06": [33.7, 30.2, 10.5, 0.9, -0.6, -0.1], "DD-r²SCAN": [35.9, 32.2, 11.6, 1.3, -0.6, 0.2], "r²SCAN": [34.8, 29.0, 9.8, 1.8, -0.6, 0.1]}, "relaxation_volume_Å3": {"HSE06": 15.1, "DD-r²SCAN": 15.1, "r²SCAN": 15.1}, "relaxation_volume_with_the_Fermi_level_at_the_conduction_band_Å3": {"HSE06": 6.9, "DD-r²SCAN": 7.0, "r²SCAN": 7.2}, "slopes_of_the_formation_energy": {"meV_per_%_of_biaxial_strain": {"(0 0 1)": {"HSE06": -588, "DD-r²SCAN": -625, "r²SCAN": -592}}, "meV_per_%_of_strain_under_uniaxial_stress": {"[1 0 0]": {"HSE06": -227, "DD-r²SCAN": -242, "r²SCAN": -243}, "[0 1 0]": {"HSE06": -197, "DD-r²SCAN": -206, "r²SCAN": -189}, "[1 1 0]": {"HSE06": -195, "DD-r²SCAN": -213, "r²SCAN": -194}}}}], "levels": [{"transition": "(+2/0)", "above_the_valence_band_eV": {"HSE06": 4.28, "DD-r²SCAN": 5.32, "r²SCAN": 3.37}, "growth_of_its_distance_from_the_valence_band_meV_per_GPa": {"HSE06": -12, "DD-r²SCAN": -11, "r²SCAN": -12}, "growth_of_its_distance_from_the_conduction_band_meV_per_GPa": {"HSE06": 63, "DD-r²SCAN": 61, "r²SCAN": 62}}, {"transition": "(0/-1)", "above_the_valence_band_eV": {"HSE06": 7.56, "DD-r²SCAN": 8.71, "r²SCAN": 6.77}, "growth_of_its_distance_from_the_valence_band_meV_per_GPa": {"HSE06": 15, "DD-r²SCAN": 15, "r²SCAN": 15}, "growth_of_its_distance_from_the_conduction_band_meV_per_GPa": {"HSE06": 36, "DD-r²SCAN": 35, "r²SCAN": 34}}], "agreement_of_the_methods": "Each of the defect's volumes and slopes has 3 methods. Of the 19 that aren't close to zero, they agree on every sign, and their range is a median 6% of the largest size. They agree on the order of the charges' volumes.", "series_in_HSE06": {"hydrostatic_pressure": {"volume_change_%": [-1.5, 0.0, 1.5], "pressure_GPa": [3.99, 0.0, -3.74], "band_gap_eV": [8.369, 8.17, 7.973], "charge_+2": {"change_in_formation_energy_meV": [401, 0, -396], "the_same_at_the_conduction_band_meV": [799, 0, -790], "mean_distance_from_H_to_its_1_nearest_O_Å": [0.979, 0.979, 0.979], "mean_distance_from_Hf_to_its_5_nearest_O_Å": [2.014, 2.021, 2.028]}, "charge_0": {"change_in_formation_energy_meV": [311, 0, -300], "mean_distance_from_Hf_to_its_1_nearest_H_Å": [1.722, 1.728, 1.734], "mean_distance_from_H_to_its_1_nearest_Hf_Å": [1.722, 1.728, 1.734]}, "charge_-1": {"change_in_formation_energy_meV": [369, 0, -359], "mean_distance_from_H_to_its_1_nearest_Al_Å": [1.68, 1.684, 1.687], "mean_distance_from_Hf_to_its_1_nearest_H_Å": [1.747, 1.754, 1.761]}, "(+2/0)_above_the_valence_band_eV": [4.234, 4.326], "(0/-1)_above_the_valence_band_eV": [7.615, 7.557, 7.498]}, "biaxial_strain_on_(0 0 1)": {"strain_%": [-2.0, -1.0, 0.0, 1.0, 2.0], "stress_GPa": [-13.01, -6.29, 0.0, 5.88, 11.37], "volume_change_per_unit_strain": 1.52, "band_gap_eV": [8.594, 8.408, 8.17, 7.843, 7.519], "rise_of_the_valence_top_beyond_its_mean_slope_meV": [222, 88, 0, -2, -6], "charge_+2": {"change_in_formation_energy_meV": [727, 317, 0, -144, -292], "the_same_at_the_conduction_band_meV": [1575, 793, 0, -798, -1594], "mean_distance_from_H_to_its_1_nearest_O_Å": [0.976, 0.978, 0.979, 0.98, 0.981], "mean_distance_from_Hf_to_its_5_nearest_O_Å": [2.005, 2.013, 2.021, 2.029, 2.037]}, "charge_0": {"change_in_formation_energy_meV": [884, 437, 0, -426, -841], "mean_distance_from_Hf_to_its_1_nearest_H_Å": [1.719, 1.724, 1.728, 1.731, 1.733], "mean_distance_from_H_to_its_1_nearest_Hf_Å": [1.719, 1.724, 1.728, 1.731, 1.733]}, "charge_-1": {"change_in_formation_energy_meV": [977, 506, 0, -579, -1143], "mean_distance_from_H_to_its_1_nearest_Al_Å": [1.743, 1.711, 1.684, 1.662, 1.645], "mean_distance_from_Hf_to_its_1_nearest_H_Å": [1.755, 1.754, 1.754, 1.754, 1.753]}, "(0/-1)_above_the_valence_band_eV": [7.65, 7.626, 7.557, 7.404, 7.255]}, "uniaxial_stress_along_[1 0 0]_unless_another_is_named": {"strain_%": [-1.0, 0.0, 1.0], "stress_GPa": [-4.3, 0.0, 4.23], "volume_change_per_unit_strain": 0.53, "band_gap_eV": [8.242, 8.17, 8.053], "rise_of_the_valence_top_beyond_its_mean_slope_meV": [40, 0, 0], "charge_+2": {"direction": ["[1 1 0]", null, "[1 0 0]"], "change_in_formation_energy_meV": [84, 0, -75], "the_same_at_the_conduction_band_meV": [228, 0, -309], "mean_distance_from_H_to_its_1_nearest_O_Å": [0.979, 0.979, 0.98], "mean_distance_from_Hf_to_its_5_nearest_O_Å": [2.019, 2.021, 2.025]}, "charge_0": {"change_in_formation_energy_meV": [151, 0, -151], "mean_distance_from_Hf_to_its_1_nearest_H_Å": [1.727, 1.728, 1.729], "mean_distance_from_H_to_its_1_nearest_Hf_Å": [1.727, 1.728, 1.729]}, "charge_-1": {"direction": ["[1 1 0]", null, "[1 0 0]"], "change_in_formation_energy_meV": [153, 0, -235], "mean_distance_from_H_to_its_1_nearest_Al_Å": [1.693, 1.684, 1.678], "mean_distance_from_Hf_to_its_1_nearest_H_Å": [1.753, 1.754, 1.751]}, "(0/-1)_above_the_valence_band_eV": [7.558, 7.557, 7.473]}}, "run_times": ["HSE06 relaxation and search for lower states of the perfect supercell, in the DFT code (190 atoms): 35 s on one H200.", "HSE06 relaxation and search for lower states, in the DFT code, 3 runs (191 atoms): 28 to 86 s each on one H100.", "HSE06 relaxations and searches for lower states under strain of the perfect supercell, in the DFT code (190 atoms): 43 s on one H100.", "HSE06 relaxations and searches for lower states under strain of the perfect supercell, in the DFT code, 3 runs (190 atoms): 38 to 74 s each on one H200.", "HSE06 relaxations and searches for lower states under strain, in the DFT code, 3 runs (191 atoms): 155 to 449 s each on one H100.", "DD-r²SCAN relaxation and search for lower states of the perfect supercell, in the DFT code (190 atoms): 36 s on one H200.", "DD-r²SCAN relaxation and search for lower states, in the DFT code, 3 runs (191 atoms): 38 to 98 s each on one H100.", "r²SCAN relaxation and search for lower states of the perfect supercell, in the DFT code (190 atoms): 118 s on 8 vCPUs (AMD EPYC).", "r²SCAN relaxation and search for lower states, in the DFT code, 3 runs (191 atoms): 157 to 392 s each on 8 vCPUs (AMD EPYC 9755)."]}